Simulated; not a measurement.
{"formula": "K2HgF5", "space_group": "C2/c", "property": "Bader charges", "method": {"name": "r²SCAN, with Bader's analysis of the density", "program": "our DFT code", "known_error": "In our tests on over 100 crystals, our DFT code's and VASP's mean charges of an element differed by 0.01 e in the median, and by about 0.3 e at most, in perchlorates, where our DFT code's match a calculation with all the electrons."}, "notes": ["Sites are numbered by element in the order of the structure's list, and are given only where an element's atoms differ by 0.05 e or more.", "A Bader charge is not an oxidation state: in a salt it's usually smaller, and in an alloy it also counts how the atoms share the space.", "Our own script averages the atoms' charges, and gives any maximum of the density on a bond between two like atoms of a non-metal or metalloid to those atoms.", "The values leave out spin–orbit coupling.", "The remaining notes are on the crystal's structure and ground state.", "r²SCAN can choose the wrong magnetic order, or give one to a crystal that really has none."], "caution": "The crystal's structure or ground state is in some doubt; see the notes after the results.", "values": {"mean_charges_e": {"K": 0.91, "Hg": 1.6, "F": -0.68}, "charges_of_unlike_sites_e": {"F1": -0.78, "F2": -0.67, "F3": -0.64}, "mean_basin_volumes_Å3": {"K": 19.9, "Hg": 16.5, "F": 17.0}}, "structure": {"cell": {"a": 12.239, "b": 5.912, "c": 8.721, "beta": 110.26}, "sites": [["K", "8f", 0.1663, 0.4607, 0.3338], ["Hg", "4a", 0, 0, 0], ["F", "4e", 0, 0.1577, 0.25], ["F", "8f", 0.13, 0.249, 0.5964], ["F", "8f", 0.1364, 0.2246, 0.034]], "relaxed_in": "r²SCAN", "starting_structure": "a guess, made by putting other elements into another crystal's structure, and relaxing or resizing it with learned potentials"}, "ground_state": {"method": "r²SCAN", "program": "our DFT code", "energy_above_hull_meV_per_atom": 0, "magnetic_order": "antiferromagnetic"}, "notes_on_the_results": {"notes": ["The basins leave out 5% of the cell, where the density is under 0.001 electrons per bohr³.", "The remaining notes are on the crystal's structure and ground state.", "Learned potentials relaxed some other structures of this formula and put them higher, and DFT didn't calculate them, so one may still be lower.", "The ground state's band edges weren't searched for again with spin–orbit coupling, so its gap with that may be too wide.", "In r²SCAN, a gap as narrow as this crystal's is often half the real one, or less."]}, "run_times": {"this_property": ["Our DFT code, r²SCAN single point with Bader charges (32 atoms, 120 k-points, spin-polarised): 2.8 min on 16 vCPUs (Intel Xeon)."]}}